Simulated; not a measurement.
{"material": "amorphous Si₉₀La₁₀ oxide", "family": "silicate, aluminate and oxynitride glasses", "design": {"Al": 0, "Mg": 0, "Sr": 0, "La": 10, "Y": 0, "Sc": 0, "Ta": 0, "Ti": 0, "nitrogen": 0}, "nominal_atomic_percent": {"Si": 30.51, "La": 3.39, "O": 66.1}, "method": "One small cell of this glass, which a learned potential quenched from the melt. r²SCAN in the DFT code relaxed the atoms without spin, in a cell whose volume the potential had set, and HSE06 was run on the result. A gap lies between a cell's highest filled and lowest empty levels at Γ, so tail and defect states count. The formation energy is from the elements' crystals and O₂ and N₂ molecules, with no correction. The quench is many orders of magnitude faster than any real melt's, and the glass has no hydrogen or pores, so a deposited film may be denser or lighter. This composition may crystallise or unmix when it is really melted.", "check_against_measurements": "None of these values has been checked against measurements.", "atoms_in_the_cell": {"La": 4, "O": 54, "Si": 24}, "shows_crystalline_order": false, "formation_energy_ev_per_atom": -3.016, "r2scan_gap_ev": 4.518, "hse06_gap_ev": 5.654, "relaxation": {"converged": true, "steps": 11, "energy_change_ev": -0.164, "largest_force_left_ev_per_angstrom": 0.042}, "structure_from_the_learned_potential": {"cubic_cell_side_angstrom": 10.836, "positions_angstrom": {"La": [[8.253, 1.511, 8.867], [3.922, 6.088, 4.698], [4.94, 6.265, 8.036], [6.524, 0.104, 1.459]], "O": [[8.932, 5.782, 5.475], [2.104, 2.457, 1.403], [3.652, 7.397, 0.604], [3.536, 3.054, 10.104], [1.706, 0.817, 8.489], [3.781, 0.483, 10.074], [0.855, 0.778, 6.004], [10.602, 3.843, 5.191], [5.924, 1.843, 10.817], [10.08, 8.634, 6.106], [0.643, 6.388, 6.023], [0.017, 2.285, 3.025], [2.763, 4.1, 4.712], [10.624, 8.496, 2.041], [10.103, 8.891, 9.989], [5.307, 1.841, 8.345], [0.7, 9.837, 4.074], [6.132, 5.789, 5.562], [8.723, 6.599, 2.173], [8.638, 8.731, 3.786], [8.876, 1.92, 4.762], [2.848, 9.934, 5.519], [7.596, 7.921, 6.089], [1.136, 7.089, 10.52], [3.878, 4.686, 6.897], [9.852, 6.764, 7.988], [8.915, 4.032, 3.165], [1.778, 3.0, 7.056], [9.197, 4.857, 9.564], [7.804, 10.194, 9.824], [8.013, 7.369, 9.804], [4.463, 7.44, 3.088], [4.283, 7.908, 6.44], [8.243, 8.926, 1.141], [6.742, 1.697, 6.211], [8.197, 10.45, 5.732], [2.384, 8.854, 2.316], [4.046, 2.139, 6.044], [9.21, 2.521, 10.618], [10.763, 5.834, 3.529], [5.127, 10.582, 6.577], [1.765, 9.62, 10.158], [0.84, 0.135, 1.736], [3.391, 9.613, 8.158], [6.82, 0.671, 3.644], [1.008, 8.247, 8.062], [4.865, 9.568, 1.565], [10.205, 1.885, 7.874], [2.481, 4.999, 0.726], [2.248, 1.066, 3.74], [0.819, 3.55, 10.137], [10.258, 4.747, 1.072], [7.495, 5.835, 7.741], [3.212, 6.089, 9.279]], "Si": [[0.874, 1.678, 7.371], [2.22, 3.499, 0.156], [1.326, 1.523, 2.459], [8.662, 6.187, 8.862], [5.239, 1.36, 6.767], [7.542, 6.286, 6.096], [2.618, 6.398, 10.725], [8.534, 8.857, 10.327], [10.086, 3.856, 10.559], [10.493, 5.455, 5.098], [0.787, 8.428, 9.691], [3.057, 3.47, 6.163], [2.639, 10.576, 9.207], [4.626, 1.858, 9.875], [9.081, 8.168, 2.344], [3.918, 9.472, 6.637], [0.952, 9.523, 2.49], [3.886, 8.352, 1.907], [1.69, 0.014, 4.878], [0.011, 7.549, 7.016], [7.611, 0.957, 4.993], [9.822, 2.971, 4.037], [9.654, 5.294, 2.437], [8.649, 8.951, 5.403]]}}, "structure_relaxed_by_dft": {"cubic_cell_side_angstrom": 10.836, "positions_angstrom": {"La": [[8.284, 1.486, 8.884], [4.079, 6.009, 4.627], [4.822, 6.323, 8.065], [6.453, 0.094, 1.488]], "O": [[8.954, 5.816, 5.541], [2.076, 2.488, 1.393], [3.626, 7.416, 0.35], [3.52, 3.033, 10.093], [1.825, 0.774, 8.363], [3.798, 0.446, 10.066], [0.864, 0.839, 5.931], [10.591, 3.842, 5.238], [5.889, 1.831, 0.031], [10.083, 8.635, 6.066], [0.631, 6.376, 6.083], [0.032, 2.286, 3.068], [2.805, 4.117, 4.771], [10.617, 8.516, 2.075], [10.071, 8.968, 9.992], [5.327, 1.836, 8.378], [0.813, 9.812, 4.064], [6.2, 5.737, 5.587], [8.744, 6.587, 2.187], [8.604, 8.706, 3.813], [8.877, 1.913, 4.787], [2.898, 10.007, 5.563], [7.579, 7.927, 6.145], [1.056, 7.121, 10.503], [3.983, 4.626, 6.952], [9.788, 6.878, 8.017], [8.931, 4.039, 3.208], [1.779, 3.025, 7.074], [9.228, 4.941, 9.613], [7.749, 10.22, 9.898], [7.99, 7.412, 9.859], [4.348, 7.251, 2.861], [4.336, 7.922, 6.361], [8.24, 8.938, 1.19], [6.757, 1.702, 6.248], [8.198, 10.451, 5.754], [2.376, 8.839, 2.159], [4.035, 2.108, 6.088], [9.178, 2.58, 10.604], [10.768, 5.836, 3.58], [5.169, 10.58, 6.629], [1.744, 9.645, 10.128], [0.825, 0.153, 1.745], [3.452, 9.503, 8.179], [6.811, 0.667, 3.68], [0.981, 8.303, 8.049], [4.874, 9.47, 1.476], [10.249, 1.809, 7.89], [2.464, 5.025, 0.668], [2.293, 1.067, 3.696], [0.798, 3.548, 10.128], [10.294, 4.731, 1.118], [7.463, 5.86, 7.818], [2.977, 6.021, 9.119]], "Si": [[0.915, 1.669, 7.34], [2.21, 3.508, 0.129], [1.329, 1.538, 2.459], [8.641, 6.248, 8.905], [5.251, 1.358, 6.804], [7.547, 6.291, 6.173], [2.525, 6.383, 10.595], [8.506, 8.894, 10.38], [10.089, 3.895, 10.572], [10.497, 5.452, 5.145], [0.742, 8.471, 9.672], [3.091, 3.478, 6.212], [2.687, 10.532, 9.17], [4.623, 1.835, 9.891], [9.079, 8.162, 2.375], [3.969, 9.463, 6.638], [0.98, 9.53, 2.472], [3.85, 8.267, 1.738], [1.748, 0.043, 4.861], [10.827, 7.567, 7.016], [7.601, 0.956, 5.019], [9.826, 2.969, 4.082], [9.677, 5.29, 2.478], [8.624, 8.941, 5.426]]}}, "run_times": ["a learned potential's quench at 7 K/ps in LAMMPS, 4 melts to a run, 4 runs (399 to 401 atoms): 4,296 to 4,379 s each on 4 vCPUs (AMD EPYC).", "a learned potential's quench of 6 small cells in LAMMPS (80 atoms): 176 s on 4 vCPUs (AMD EPYC).", "r²SCAN relaxation, 6 runs (80 to 82 atoms): 25 to 199 s each on 16 vCPUs (AMD EPYC, Intel Xeon).", "r²SCAN single point, 6 runs (80 to 82 atoms): 5 to 6 s each on 16 vCPUs (AMD EPYC).", "HSE06 single point, 6 runs (80 to 82 atoms): 11 to 27 s each on 16 vCPUs (AMD EPYC, Intel Xeon)."]}